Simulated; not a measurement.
{"formula": "BaAu4Al8Si", "space_group": "I4/mmm", "property": "Bader charges", "method": {"name": "r²SCAN, with Bader's analysis of the density", "program": "our DFT code", "known_error": "In our tests on over 100 crystals, our DFT code's and VASP's mean charges of an element differed by 0.01 e in the median, and by about 0.3 e at most, in perchlorates, where our DFT code's match a calculation with all the electrons."}, "notes": ["Sites are numbered by element in the order of the structure's list, and are given only where an element's atoms differ by 0.05 e or more.", "A Bader charge is not an oxidation state: in a salt it's usually smaller, and in an alloy it also counts how the atoms share the space.", "Our own script averages the atoms' charges, and gives any maximum of the density on a bond between two like atoms of a non-metal or metalloid to those atoms.", "Electrons between the atoms, as in an electride, count as an atom's unless the density has a maximum there.", "The values leave out spin–orbit coupling."], "structure": {"cell": {"a": 6.118, "c": 28.884}, "sites": [["Ba", "4d", 0, 0.5, 0.25], ["Au", "2a", 0, 0, 0], ["Au", "2b", 0, 0, 0.5], ["Au", "4e", 0, 0, 0.2027], ["Au", "8g", 0, 0.5, 0.1024], ["Al", "16m", 0.2489, 0.2489, 0.4489], ["Al", "16m", 0.2491, 0.2491, 0.3478], ["Si", "4e", 0, 0, 0.2964]], "relaxed_in": "r²SCAN", "starting_structure": "a guess, made by putting other elements into another crystal's structure, and relaxing or resizing it with learned potentials"}, "values": {"mean_charges_e": {"Ba": 1.21, "Au": -3.36, "Al": 1.77, "Si": -1.96}, "charges_of_unlike_sites_e": {"Au1": -3.62, "Au2": -3.8, "Au3": -2.29, "Au4": -3.72, "Al1": 1.84, "Al2": 1.7}, "mean_basin_volumes_Å3": {"Ba": 24.1, "Au": 37.1, "Al": 8.5, "Si": 29.7}}, "ground_state": {"method": "r²SCAN", "program": "our DFT code", "energy_above_hull_meV_per_atom": 0, "magnetic_order": "none"}, "run_times": {"this_property": ["Our DFT code, r²SCAN single point with Bader charges (28 atoms, 243 k-points): 35 s on 16 vCPUs (Intel Xeon)."]}}